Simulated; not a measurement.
{"formula": "Ac2(CN2)NCl", "space_group": "Cmmm", "property": "Bader charges", "method": {"name": "r²SCAN, with Bader's analysis of the density", "program": "our DFT code", "known_error": "In our tests on over 100 crystals, our DFT code's and VASP's mean charges of an element differed by 0.01 e in the median, and by about 0.3 e at most, in perchlorates, where our DFT code's match a calculation with all the electrons."}, "notes": ["Sites are numbered by element in the order of the structure's list, and are given only where an element's atoms differ by 0.05 e or more.", "A Bader charge is not an oxidation state: in a salt it's usually smaller, and in an alloy it also counts how the atoms share the space.", "Our own script averages the atoms' charges, and gives any maximum of the density on a bond between two like atoms of a non-metal or metalloid to those atoms.", "The values leave out spin–orbit coupling.", "The remaining notes are on the crystal's structure and ground state.", "The gap in r²SCAN is typically 20 to 30% too narrow, by our tests."], "structure": {"cell": {"a": 9.962, "b": 13.746, "c": 4.101}, "sites": [["Ac", "4g", 0.2099, 0, 0], ["Ac", "4j", 0, 0.3592, 0.5], ["C", "4e", 0.25, 0.25, 0], ["N", "4h", 0.3436, 0, 0.5], ["N", "8p", 0.1744, 0.3205, 0], ["Cl", "4j", 0, 0.1219, 0.5]], "relaxed_in": "r²SCAN", "starting_structure": "a guess, made by putting other elements into another crystal's structure, and relaxing or resizing it with learned potentials"}, "values": {"mean_charges_e": {"Ac": 2.13, "C": 1.74, "N": -1.72, "Cl": -0.83}, "charges_of_unlike_sites_e": {"N1": -1.86, "N2": -1.66}, "mean_basin_volumes_Å3": {"Ac": 24.0, "C": 7.2, "N": 17.9, "Cl": 31.5}}, "ground_state": {"method": "r²SCAN", "program": "our DFT code", "energy_above_hull_meV_per_atom": 0, "magnetic_order": "none"}, "run_times": {"this_property": ["Our DFT code, r²SCAN single point with Bader charges (14 atoms, 144 k-points): 53 s on 4 vCPUs (Intel Xeon)."]}}